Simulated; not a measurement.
{"series": "Adsorption of the chlorosilanes on Si₀.₅Ge₀.₅(100)-(2×1), with one H on each dimer atom, beyond DFT", "what_changes": "the number of Cl", "about": "These values are gathered from the members' own records, and the series may have further members that aren't given here. A pair of members is compared in the methods that have both. The methods disagree on it if two put it in opposite orders, each by more than any stated margin, and it's otherwise too close to tell if one is within that margin. Signs are counted likewise. A percentage is null where the mean size is within the margin. Agreement between methods doesn't show that they're right.", "quantities": [{"quantity": "adsorption energy, in eV", "methods_and_checks": ["Plane-wave PAW DFT, with one adsorbate in a periodic slab's cell. A learned potential proposed the poses, r²SCAN+rVV10 relaxed the best, and the other functionals took its lowest structure, which they relaxed again on metals and left as it was elsewhere, so another form may be lower in them. Each value is for the lowest structure found in which the adsorbate stays whole, counted from the clean slab and the free adsorbate, and is negative for binding. A member that reacted in every start, or in effect in its lowest structure, is missing. Reactions weren't searched for and no barrier was calculated, so a member with no remark on a lower product may be only metastable too. Members can also differ in their cell, as each one's coverage shows, and unlike surfaces in their slab's thickness and in how fully they're ended. The methods beyond DFT are single points on r²SCAN+rVV10's structures. The RPA takes the whole slab and PBEsol's orbitals, and rSE adds renormalised single excitations. A CCSD(T)-corrected value is RPA+rSE's on the slab, or failing that r²SCAN+rVV10's, plus CCSD(T)'s difference from it on a capped cluster."], "members": [{"member": "SiH4", "note": "0.8 per nm²; no bond to the surface; in r²SCAN+rVV10 its class is unchecked against measurements; in RPA+rSE its class is unchecked against measurements", "RPA+rSE": -0.22, "RPA": -0.17, "r²SCAN+rVV10": -0.2, "rev-vdW-DF2": -0.2, "RPBE-D3": -0.2, "HSE06-D3": -0.31, "ωB97M-V": -0.28}, {"member": "SiH2Cl2", "note": "0.8 per nm²; no bond to the surface; in r²SCAN+rVV10 its class is unchecked against measurements; in RPA+rSE its class is unchecked against measurements", "RPA+rSE": -0.31, "RPA": -0.25, "r²SCAN+rVV10": -0.3, "rev-vdW-DF2": -0.3, "RPBE-D3": -0.3, "HSE06-D3": -0.45, "ωB97M-V": -0.38}, {"member": "SiCl4", "note": "0.8 per nm²; no bond to the surface; in r²SCAN+rVV10 its class is unchecked against measurements; in RPA+rSE its class is unchecked against measurements", "RPA+rSE": -0.35, "RPA": -0.28, "r²SCAN+rVV10": -0.32, "rev-vdW-DF2": -0.3, "RPBE-D3": -0.31, "HSE06-D3": -0.49, "ωB97M-V": -0.43}], "agreement": {"margin": 0.05, "all methods": {"on_each_member's_sign": {"agree": 3, "disagree": 0}, "on_each_pair's_order": {"agree": 2, "disagree": 0, "too_close_to_tell": 1}}, "RPA against RPA+rSE": {"on_each_member's_sign": {"agree": 3, "disagree": 0}, "on_each_pair's_order": {"agree": 2, "disagree": 0, "too_close_to_tell": 1}, "mean_difference": 0.06, "mean_absolute_difference_as_percent_of_the_mean_size": 20.5, "mean_absolute_difference_in_changes_between_members_as_percent_of_their_mean_size": 15.4}, "r²SCAN+rVV10 against RPA+rSE": {"on_each_member's_sign": {"agree": 3, "disagree": 0}, "on_each_pair's_order": {"agree": 2, "disagree": 0, "too_close_to_tell": 1}, "mean_difference": 0.02, "mean_absolute_difference_as_percent_of_the_mean_size": 6.8, "mean_absolute_difference_in_changes_between_members_as_percent_of_their_mean_size": 15.4}, "rev-vdW-DF2 against RPA+rSE": {"on_each_member's_sign": {"agree": 3, "disagree": 0}, "on_each_pair's_order": {"agree": 2, "disagree": 0, "too_close_to_tell": 1}, "mean_difference": 0.0267, "mean_absolute_difference_as_percent_of_the_mean_size": 9.1, "mean_absolute_difference_in_changes_between_members_as_percent_of_their_mean_size": 30.8}, "RPBE-D3 against RPA+rSE": {"on_each_member's_sign": {"agree": 3, "disagree": 0}, "on_each_pair's_order": {"agree": 2, "disagree": 0, "too_close_to_tell": 1}, "mean_difference": 0.0233, "mean_absolute_difference_as_percent_of_the_mean_size": 8.0, "mean_absolute_difference_in_changes_between_members_as_percent_of_their_mean_size": 23.1}, "HSE06-D3 against RPA+rSE": {"on_each_member's_sign": {"agree": 3, "disagree": 0}, "on_each_pair's_order": {"agree": 2, "disagree": 0, "too_close_to_tell": 1}, "mean_difference": -0.123, "mean_absolute_difference_as_percent_of_the_mean_size": 42.0, "mean_absolute_difference_in_changes_between_members_as_percent_of_their_mean_size": 38.5}, "ωB97M-V against RPA+rSE": {"on_each_member's_sign": {"agree": 3, "disagree": 0}, "on_each_pair's_order": {"agree": 2, "disagree": 0, "too_close_to_tell": 1}, "mean_difference": -0.07, "mean_absolute_difference_as_percent_of_the_mean_size": 23.9, "mean_absolute_difference_in_changes_between_members_as_percent_of_their_mean_size": 15.4}}}]}